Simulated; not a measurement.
{"series": "added HX (3.7 per nm², or 3/2 for each (1×1) cell of the unreconstructed face), on a rearranged form of α-cristobalite SiO₂(101) with NH₂", "what_changes": "the halogen X", "about": "These values are gathered from the members' own records, and the series may have further members that aren't given here. A pair of members is compared in the methods that have both. The methods disagree on it if two put it in opposite orders, each by more than any stated margin, and it's otherwise too close to tell if one is within that margin. Signs are counted likewise. A percentage is null where the mean size is within the margin. Agreement between methods doesn't show that they're right.", "quantities": [{"quantity": "the mean energy of HX(g) → HX(surface, split or whole), in eV", "methods_and_checks": ["r²SCAN+rVV10, on the lowest structures that a search on learned potentials and DFT's relaxations found. A mean or a change counts from the starting surface. RPBE, rev-vdW-DF2 and HSE06 are single points on the r²SCAN+rVV10 structures and lattice, and of those only rev-vdW-DF2 has dispersion. The cell keeps the untreated lattice, so a modified layer can be strained. Energies have no zero-point, thermal or spin–orbit terms, and none is a barrier. These values haven't been checked against measurements. The starting surface is a rearranged form, which a search with nothing added found below the surface as it was first made."], "members": [{"member": "F", "note": "The added atoms lie on the surface, and break none of its back bonds. Still whole: 0 of the 6 HF. Formed, and still on the surface: 4 NH₃ and 1 NH₄⁺.", "r²SCAN+rVV10": -1.27, "RPBE": -0.92, "rev-vdW-DF2": -1.14, "HSE06": -1.07}, {"member": "Cl", "note": "The added atoms lie on the surface, and break none of its back bonds. Still whole: 0 of the 6 HCl. Formed, and still on the surface: 2 NH₃ (2 bonded to an atom of the surface) and 2 NH₄⁺.", "r²SCAN+rVV10": -1.04, "RPBE": -0.67, "rev-vdW-DF2": -0.97, "HSE06": -0.85}], "agreement": {"margin": 0.03, "all methods": {"on_each_member's_sign": {"agree": 2, "disagree": 0}, "on_each_pair's_order": {"agree": 1, "disagree": 0}}, "RPBE against r²SCAN+rVV10": {"on_each_member's_sign": {"agree": 2, "disagree": 0}, "on_each_pair's_order": {"agree": 1, "disagree": 0}, "mean_difference": 0.36, "mean_absolute_difference_as_percent_of_the_mean_size": 31.2, "mean_absolute_difference_in_changes_between_members_as_percent_of_their_mean_size": 8.7}, "rev-vdW-DF2 against r²SCAN+rVV10": {"on_each_member's_sign": {"agree": 2, "disagree": 0}, "on_each_pair's_order": {"agree": 1, "disagree": 0}, "mean_difference": 0.1, "mean_absolute_difference_as_percent_of_the_mean_size": 8.7, "mean_absolute_difference_in_changes_between_members_as_percent_of_their_mean_size": 26.1}, "HSE06 against r²SCAN+rVV10": {"on_each_member's_sign": {"agree": 2, "disagree": 0}, "on_each_pair's_order": {"agree": 1, "disagree": 0}, "mean_difference": 0.195, "mean_absolute_difference_as_percent_of_the_mean_size": 16.9, "mean_absolute_difference_in_changes_between_members_as_percent_of_their_mean_size": 4.3}}}, {"quantity": "the rise of the vacuum level over the slab's inside, in eV", "methods_and_checks": ["r²SCAN+rVV10, on the lowest structures that a search on learned potentials and DFT's relaxations found. A mean or a change counts from the starting surface. RPBE, rev-vdW-DF2 and HSE06 are single points on the r²SCAN+rVV10 structures and lattice, and of those only rev-vdW-DF2 has dispersion. The cell keeps the untreated lattice, so a modified layer can be strained. Energies have no zero-point, thermal or spin–orbit terms, and none is a barrier. These values haven't been checked against measurements. The starting surface is a rearranged form, which a search with nothing added found below the surface as it was first made."], "members": [{"member": "F", "r²SCAN+rVV10": 0.47, "RPBE": 0.43, "rev-vdW-DF2": 0.45, "HSE06": 0.49}, {"member": "Cl", "r²SCAN+rVV10": 1.77, "RPBE": 1.76, "rev-vdW-DF2": 1.73, "HSE06": 1.8}], "agreement": {"margin": 0.03, "all methods": {"on_each_member's_sign": {"agree": 2, "disagree": 0}, "on_each_pair's_order": {"agree": 1, "disagree": 0}}, "RPBE against r²SCAN+rVV10": {"on_each_member's_sign": {"agree": 2, "disagree": 0}, "on_each_pair's_order": {"agree": 1, "disagree": 0}, "mean_difference": -0.025, "mean_absolute_difference_as_percent_of_the_mean_size": 2.2, "mean_absolute_difference_in_changes_between_members_as_percent_of_their_mean_size": 2.3}, "rev-vdW-DF2 against r²SCAN+rVV10": {"on_each_member's_sign": {"agree": 2, "disagree": 0}, "on_each_pair's_order": {"agree": 1, "disagree": 0}, "mean_difference": -0.03, "mean_absolute_difference_as_percent_of_the_mean_size": 2.7, "mean_absolute_difference_in_changes_between_members_as_percent_of_their_mean_size": 1.5}, "HSE06 against r²SCAN+rVV10": {"on_each_member's_sign": {"agree": 2, "disagree": 0}, "on_each_pair's_order": {"agree": 1, "disagree": 0}, "mean_difference": 0.025, "mean_absolute_difference_as_percent_of_the_mean_size": 2.2, "mean_absolute_difference_in_changes_between_members_as_percent_of_their_mean_size": 0.8}}}, {"quantity": "the energy to take off SiX₄(g), in eV", "methods_and_checks": ["r²SCAN+rVV10. Each value is one local removal from the lowest structure that a search found, with ligands from within 5 Å. What stays behind was only relaxed, so a value is an upper bound, and can jump by several eV between members with the atom that was within reach and how well its hole heals. All the methods share those structures, so their agreement doesn't make such a jump a trend in etching. None has been checked against a measurement. RPBE, rev-vdW-DF2 and HSE06 are single points on the r²SCAN+rVV10 structures and lattice, and of those only rev-vdW-DF2 has dispersion. The cell keeps the untreated lattice, so a modified layer can be strained. Energies have no zero-point, thermal or spin–orbit terms, and none is a barrier."], "members": [{"member": "F", "note": "Bonds cut: 3 Si–O and 3 Si–F. It had 1 of its 4 ligands, and took 3 from other atoms.", "r²SCAN+rVV10": 9.02, "RPBE": 7.68, "rev-vdW-DF2": 8.38, "HSE06": 8.57}, {"member": "Cl", "note": "Bonds cut: 3 Si–O, 1 Si–N and 2 Si–Cl. It had none of its 4 ligands, and took 4 from other atoms.", "r²SCAN+rVV10": 5.89, "RPBE": 4.19, "rev-vdW-DF2": 5.51, "HSE06": 5.02}], "agreement": {"margin": 0.03, "all methods": {"on_each_member's_sign": {"agree": 2, "disagree": 0}, "on_each_pair's_order": {"agree": 1, "disagree": 0}}, "RPBE against r²SCAN+rVV10": {"on_each_member's_sign": {"agree": 2, "disagree": 0}, "on_each_pair's_order": {"agree": 1, "disagree": 0}, "mean_difference": -1.52, "mean_absolute_difference_as_percent_of_the_mean_size": 20.4, "mean_absolute_difference_in_changes_between_members_as_percent_of_their_mean_size": 11.5}, "rev-vdW-DF2 against r²SCAN+rVV10": {"on_each_member's_sign": {"agree": 2, "disagree": 0}, "on_each_pair's_order": {"agree": 1, "disagree": 0}, "mean_difference": -0.51, "mean_absolute_difference_as_percent_of_the_mean_size": 6.8, "mean_absolute_difference_in_changes_between_members_as_percent_of_their_mean_size": 8.3}, "HSE06 against r²SCAN+rVV10": {"on_each_member's_sign": {"agree": 2, "disagree": 0}, "on_each_pair's_order": {"agree": 1, "disagree": 0}, "mean_difference": -0.66, "mean_absolute_difference_as_percent_of_the_mean_size": 8.9, "mean_absolute_difference_in_changes_between_members_as_percent_of_their_mean_size": 13.4}}}, {"quantity": "the energy to take off H₂O(g), in eV", "methods_and_checks": ["r²SCAN+rVV10. Each value is one local removal from the lowest structure that a search found, with ligands from within 5 Å. What stays behind was only relaxed, so a value is an upper bound, and can jump by several eV between members with the atom that was within reach and how well its hole heals. All the methods share those structures, so their agreement doesn't make such a jump a trend in etching. None has been checked against a measurement. RPBE, rev-vdW-DF2 and HSE06 are single points on the r²SCAN+rVV10 structures and lattice, and of those only rev-vdW-DF2 has dispersion. The cell keeps the untreated lattice, so a modified layer can be strained. Energies have no zero-point, thermal or spin–orbit terms, and none is a barrier."], "members": [{"member": "F", "note": "Bonds cut: 2 Si–O and 2 N–H. It had none of its 2 ligands, and took 2 from other atoms. With the rest in its lowest known form it would be 1.81 eV in r²SCAN+rVV10.", "r²SCAN+rVV10": 2.35, "RPBE": 1.69, "rev-vdW-DF2": 2.14, "HSE06": 2.02}, {"member": "Cl", "note": "Bonds cut: 2 Si–O and 2 N–H. It had none of its 2 ligands, and took 2 from other atoms.", "r²SCAN+rVV10": 4.48, "RPBE": 3.81, "rev-vdW-DF2": 4.2, "HSE06": 4.27}], "agreement": {"margin": 0.03, "all methods": {"on_each_member's_sign": {"agree": 2, "disagree": 0}, "on_each_pair's_order": {"agree": 1, "disagree": 0}}, "RPBE against r²SCAN+rVV10": {"on_each_member's_sign": {"agree": 2, "disagree": 0}, "on_each_pair's_order": {"agree": 1, "disagree": 0}, "mean_difference": -0.665, "mean_absolute_difference_as_percent_of_the_mean_size": 19.5, "mean_absolute_difference_in_changes_between_members_as_percent_of_their_mean_size": 0.5}, "rev-vdW-DF2 against r²SCAN+rVV10": {"on_each_member's_sign": {"agree": 2, "disagree": 0}, "on_each_pair's_order": {"agree": 1, "disagree": 0}, "mean_difference": -0.245, "mean_absolute_difference_as_percent_of_the_mean_size": 7.2, "mean_absolute_difference_in_changes_between_members_as_percent_of_their_mean_size": 3.3}, "HSE06 against r²SCAN+rVV10": {"on_each_member's_sign": {"agree": 2, "disagree": 0}, "on_each_pair's_order": {"agree": 1, "disagree": 0}, "mean_difference": -0.27, "mean_absolute_difference_as_percent_of_the_mean_size": 7.9, "mean_absolute_difference_in_changes_between_members_as_percent_of_their_mean_size": 5.6}}}]}